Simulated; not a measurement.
{"property": "segregation of a dopant, solute or vacancy to a planar fault", "host": "C", "host_structure": "diamond-cubic", "fault": "intrinsic stacking fault on (1 1 1)", "guest": "Ti on a site of C, neutral", "series": ["Guests on sites of C at the intrinsic stacking fault on (1 1 1) in diamond-cubic C"], "definition": "A segregation energy is that of the cell with the guest at a site, less that with it at the reference, 10.6 Å from the fault's middle. A negative one means that the fault binds the guest. The record is for this charge alone, which needn't be the stable one.", "method": "r²SCAN in VASP 6.6.1, with plane waves and PAW, in a fixed periodic cell of 264 sites, in which the faults lie 23 Å apart and the guest 8.7 Å from its images. The learned potential PET-MAD, which knows no charge, relaxed 24 starts, with the guest or its neighbours pushed off each site. r²SCAN relaxed every atom, from each ideal site, shaken and without symmetry. It took the PAW files C and Ti_sv, and our own optimiser moved the atoms. Any Bader charges are critic2's, on VASP's grid, and any moments are within the PAW spheres. The plane waves had a cutoff of 500 eV, with Gaussian smearing of 0.01 eV, and energies are taken to zero width. The k-mesh was 3×3×1, shifted off Γ. Each final structure was run with and without spin, unless it had closed shells and a gap of over 0.4 eV, and the lower state kept. HSE06 and PBEsol repeated the main sites as single points on r²SCAN's structures, at 500 and 500 eV. The structures were scaled by 0.998 for PBEsol, which brings the pure host to that functional's own volume. HSE06 began from r²SCAN's spin, at the one k-point (¼, ¼, ¼) and with a coarser grid for the orbitals, and its energies add r²SCAN's change from those to its own mesh and grid. There is no spin–orbit coupling, and no vibration or temperature. Neighbours are listed out to 1.88 Å, or to 1.22 times the nearest one's distance if that is more. The clean fault's and the perfect crystal's values are from smaller cells, with their own meshes and cutoffs.", "known_errors": "No segregation energy has been checked against a measurement. Wider or longer cells moved ten guests' energies by 0.003 eV (3%) on average, and at most by 0.019. A search with about three times the starts, and harder shakes, changed one of 32 cases drawn at random by over 0.01 eV: an interstitial H, by 0.08. None of those guests had a lone pair. Any checks and tests that are quoted were made in another program, our DFT code, on like cells. On 33 cases in semiconductors, the two programs' segregation energies differed on average by 0.005 eV (2%) in r²SCAN and 0.004 (2%) in HSE06, and at most by 0.04 of 1.5 eV.", "sites": [{"height_ang": -0.26, "r2SCAN": {"without_the_guest": {"stacking": "hexagonal", "neighbours_ang": "3 C at 1.545, 1 C at 1.564"}, "neighbours_ang": "3 C at 1.849, 1 C at 1.858", "move_off_the_site_ang": 0.03, "bader_charge_e": 1.6, "gap_on_a_mesh_that_misses_the_band_edges_eV": 3.02}}, {"height_ang": -1.82, "r2SCAN": {"without_the_guest": {"stacking": "hexagonal", "neighbours_ang": "3 C at 1.543, 1 C at 1.564"}, "neighbours_ang": "1 C at 1.817, 3 C at 1.842", "move_off_the_site_ang": 0.04, "bader_charge_e": 1.6, "gap_on_a_mesh_that_misses_the_band_edges_eV": 3.24}}, {"height_ang": -2.34, "r2SCAN": {"without_the_guest": {"stacking": "cubic", "neighbours_ang": "4 C at 1.542"}, "neighbours_ang": "3 C at 1.837, 1 C at 1.891", "move_off_the_site_ang": 0.13, "bader_charge_e": 1.6, "gap_on_a_mesh_that_misses_the_band_edges_eV": 2.89}}, {"height_ang": -3.88, "r2SCAN": {"without_the_guest": {"stacking": "cubic", "neighbours_ang": "4 C at 1.541"}, "neighbours_ang": "4 C at 1.834", "move_off_the_site_ang": 0.02, "bader_charge_e": 1.6, "gap_on_a_mesh_that_misses_the_band_edges_eV": 3.15}}, {"height_ang": -10.05, "r2SCAN": {"without_the_guest": {"stacking": "cubic", "neighbours_ang": "4 C at 1.542"}, "neighbours_ang": "1 C at 1.833, 3 C at 1.839", "move_off_the_site_ang": 0.03, "bader_charge_e": 1.6, "gap_on_a_mesh_that_misses_the_band_edges_eV": 3.13}}, {"height_ang": 10.57, "role": "the reference", "stands_at_eV": 0.0, "r2SCAN": {"without_the_guest": {"stacking": "cubic", "neighbours_ang": "4 C at 1.542"}, "neighbours_ang": "1 C at 1.833, 3 C at 1.839", "move_off_the_site_ang": 0.03, "bader_charge_e": 1.6, "gap_on_a_mesh_that_misses_the_band_edges_eV": 3.12}}], "change_in_the_fault's_energy_for_each_percent_of_those_sites_mJ_per_m2": {"about": "It's an estimate for dilute guests spread at random, with no segregation. One part sums the energies on the 8 atomic planes of C nearest the fault, and is uncertain by about 1.2, from the reference alone. The other is from the fault's own stress, as each per cent changes the lattice by +0.717%, taken as alike along all axes.", "r2SCAN": -24.6, "its_parts": {"from_the_lattice": 41.5}}, "relaxation_volume_at_the_reference_from_the_cell's_pressure_r2SCAN_ang3": 12.2, "clean_fault_r2SCAN": {"energy_mJ_per_m2": 287, "expansion_along_the_normal_ang": 0.058, "volume_for_each_site_ang3": 5.66}, "perfect_crystal_r2SCAN": {"space_group": "Fd-3m (227)", "unstrained_cell_to_which_the_indices_refer": {"a_ang": 3.561, "b_ang": 3.561, "c_ang": 3.561, "alpha": 90.0, "beta": 90.0, "gamma": 90.0}, "bulk_modulus_at_fixed_shape_and_sites_GPa": 452, "unstrained_gap_on_its_own_denser_mesh_eV": 4.36}, "structures_r2SCAN": {"about": "The atoms are those nearest the guest, in Å from it, with z along the fault's normal.", "cell_ang": [[7.554, -4.361, 0.0], [0.0, 8.722, 0.0], [0.0, 0.0, 22.672]], "at_a_height_of_-0.26_ang": ["Ti 0.000 0.000 0.000", "C 1.514 0.874 0.601", "C 0.000 -1.748 0.601", "C -1.514 0.874 0.601", "C 0.000 0.000 -1.858", "C 0.000 0.000 2.555", "C 1.302 2.217 -0.020", "C 2.571 0.019 -0.020", "C -1.269 -2.236 -0.020", "C 1.268 -2.236 -0.020", "C -2.571 0.019 -0.020", "C -1.302 2.216 -0.020", "C 1.313 0.758 2.084", "C 0.000 -1.516 2.084", "C -1.313 0.758 2.084", "C 1.275 0.736 -2.170", "C 0.000 -1.472 -2.170", "C -1.275 0.736 -2.170"], "at_the_reference": ["Ti 0.000 0.000 0.000", "C 0.000 0.000 1.833", "C 1.490 0.860 -0.650", "C 0.001 -1.720 -0.650", "C -1.490 0.860 -0.650", "C -1.273 -0.735 2.097", "C 1.274 -0.735 2.096", "C 0.001 1.470 2.097", "C -1.267 -2.229 -0.041", "C -2.564 0.016 -0.041", "C -1.296 2.213 -0.041", "C 1.297 2.212 -0.041", "C 2.565 0.016 -0.041", "C 1.269 -2.229 -0.041", "C 0.001 -1.498 -2.129", "C -1.296 0.749 -2.129", "C 1.298 0.749 -2.129"]}, "run_times": ["r²SCAN relaxation of the perfect crystal, in VASP (2 atoms): 87 s on 16 vCPUs (AMD EPYC).", "r²SCAN relaxation of a fault, with single points of it and of the perfect crystal, in VASP (22 atoms): 213 s on 32 vCPUs (AMD EPYC).", "a search of a guest's sites and forms on the learned potential PET-MAD (264 atoms): 388 s on 16 vCPUs (AMD EPYC).", "r²SCAN runs of the wide cell without a guest, in VASP, 2 runs (264 atoms): 752 to 15,160 s each on 32 vCPUs (AMD EPYC).", "r²SCAN relaxation and single point of a guest at one site, in VASP, 6 runs (264 atoms): 6,315 to 12,603 s each on 32 vCPUs (AMD EPYC, Intel Xeon).", "HSE06 single points on r²SCAN's structures, in VASP, 3 runs (264 atoms): 1,813 to 1,956 s each on 32 vCPUs (AMD EPYC, Intel Xeon).", "PBEsol search for the perfect crystal's volume, in VASP (2 atoms): 15 s on 16 vCPUs (AMD EPYC).", "PBEsol single points on r²SCAN's structures, in VASP, 3 runs (264 atoms): 596 to 818 s each on 32 vCPUs (Intel Xeon)."]}